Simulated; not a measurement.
{"formula": "KAc(NH2)4", "space_group": "C2/c", "property": "orbital make-up of the electronic states", "method": {"name": "r²SCAN, with Löwdin's projections of the states", "program": "our DFT code", "known_error": "In our tests on 61 crystals, our DFT code and VASP agreed within 0.05 eV on a centre and 1 point on a share nine times in ten, but another choice of orbitals often changes a share by 10 to 60% of itself, and typically moves a centre by 0.1 eV, or by 0.3 for an early metal's d and 0.7 for a metal's p."}, "notes": ["Our DFT code projects the states on free atoms' orbitals, made orthogonal by Löwdin's method, and our own script averages over energy, so counts and shares are approximate.", "A shell's centre is the mean energy of the middle 80% of its filled states, over all its element's atoms, and its marks are the means around their 10% and 90% points. Its count includes its share of the bonds, so a formally empty shell has one too.", "What a shell has below the lowest energy that is counted, as in the 2s bands of N, O and F, is left out, so its count can be short.", "Energies are from the valence-band top, and states are counted down to −12 eV, or −17 for K 3p. A shell may have gaps between its marks, so its centre is a mean and needn't be a level. Weight in a distant band can pull a mark far out, and the centre too.", "The shares of the highest filled and the lowest empty state are means over any states that are degenerate with them. Those within 0.3 eV can differ, since a flatter band nearby can outweigh that state.", "The d shell of Ac is wide enough to take in part of the neighbours' states, so its weight in the filled states can be too high.", "The f shell of Ac is empty in the free atom, so its count is mixed in from other states, and its weight in the filled states depends much on the projection.", "The values leave out spin–orbit coupling.", "The remaining notes are on the crystal's structure and ground state.", "The gap in r²SCAN is typically 20 to 30% too narrow, by our tests."], "caution": "Some of these results are doubtful; see the notes after them.", "values": {"filled_shells": {"K 3p": {"electrons_per_atom": 6.0, "centre_eV": -12.83, "lower_mark_eV": -13.0, "upper_mark_eV": -12.7}, "Ac 6d": {"electrons_per_atom": 1.1, "centre_eV": -2.24, "lower_mark_eV": -4.5, "upper_mark_eV": -0.5}, "Ac 5f": {"electrons_per_atom": 0.4, "centre_eV": -1.79, "lower_mark_eV": -5.4, "upper_mark_eV": -0.3}, "N 2p": {"electrons_per_atom": 4.3, "centre_eV": -2.69, "lower_mark_eV": -6.1, "upper_mark_eV": -0.3}, "H 1s": {"electrons_per_atom": 0.4, "centre_eV": -5.63, "lower_mark_eV": -6.3, "upper_mark_eV": -2.8}}, "shares_within_0.3_eV_of_the_valence_band_top_percent": {"N 2p": 91, "Ac 6d": 2, "Ac 5f": 1, "the rest": 5}, "shares_within_0.3_eV_of_the_conduction_band_bottom_percent": {"H 1s": 16, "N 2p": 5, "Ac 6d": 1, "the rest": 77}, "shares_of_the_highest_filled_state_percent": {"N 2p": 94, "Ac 5f": 1, "the rest": 5}, "shares_of_the_lowest_empty_state_percent": {"H 1s": 15, "N 2p": 3, "Ac 6d": 1, "the rest": 81}}, "structure": {"cell": {"a": 7.516, "b": 17.43, "c": 6.501, "beta": 122.41}, "sites": [["K", "4e", 0, 0.1943, 0.25], ["Ac", "4e", 0, 0.4283, 0.25], ["N", "8f", 0.2343, 0.3244, 0.2289], ["N", "8f", 0.2264, 0.4491, 0.7259], ["H", "8f", 0.1125, 0.1691, 0.7201], ["H", "8f", 0.1259, 0.0279, 0.1894], ["H", "8f", 0.1677, 0.2999, 0.0602], ["H", "8f", 0.2298, 0.4144, 0.8549]], "relaxed_in": "r²SCAN", "starting_structure": "a guess, made by putting other elements into another crystal's structure, and relaxing or resizing it with learned potentials"}, "ground_state": {"method": "r²SCAN", "program": "our DFT code", "energy_above_hull_meV_per_atom": 0, "magnetic_order": "none"}, "notes_on_the_results": {"notes": ["The highest energy at which K 3p holds most of the states is −12.75 eV, with no empty range between that and the next filled states.", "The rest of the states lies in shells that aren't named, such as most elements' outer s, or in no orbital, as between the atoms. At the conduction-band bottom it is so large that the named shells are a poor description. Most metals' empty p shells aren't projected on, so their neighbours' counts and shares take in part of that weight."]}, "run_times": {"this_property": ["Our DFT code, r²SCAN single point with density of states (28 atoms, 5×5×5 k-mesh, 10×10×10 k-mesh for the density of states): 41 s on 16 vCPUs (AMD EPYC)."]}}